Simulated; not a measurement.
{"series": "Adsorption of OHx on fluorinated monoclinic HfO₂(-111), with 18.3 F per nm², beyond DFT", "what_changes": "the number of H", "about": "These values are gathered from the members' own records, and the series may have further members that aren't given here. A pair of members is compared in the methods that have both. The methods disagree on it if two put it in opposite orders, each by more than any stated margin, and it's otherwise too close to tell if one is within that margin. Signs are counted likewise. A percentage is null where the mean size is within the margin. Agreement between methods doesn't show that they're right.", "quantities": [{"quantity": "adsorption energy, in eV", "methods_and_checks": ["Plane-wave PAW DFT, with one adsorbate in a periodic slab's cell. A learned potential proposed the poses, r²SCAN+rVV10 relaxed the best, and the other functionals took its lowest structure, which they relaxed again on metals and left as it was elsewhere, so another form may be lower in them. Each value is for the lowest structure found in which the adsorbate stays whole, counted from the clean slab and the free adsorbate, and is negative for binding. A member that reacted in every start, or in effect in its lowest structure, is missing. Reactions weren't searched for and no barrier was calculated, so a member with no remark on a lower product may be only metastable too. Members can also differ in their cell, as each one's coverage shows, and unlike surfaces in their slab's thickness and in how fully they're ended. The methods beyond DFT are single points on r²SCAN+rVV10's structures. The RPA takes the whole slab and PBEsol's orbitals, and rSE adds renormalised single excitations. A CCSD(T)-corrected value is RPA+rSE's on the slab, or failing that r²SCAN+rVV10's, plus CCSD(T)'s difference from it on a capped cluster."], "members": [{"member": "O", "note": "0.8 per nm²; O bonded to the surface's Hf at 2.23 Å, with 2 Hf–O and 2 Hf–F bonds of the slab opened, reaching below the outermost atoms; counted from a metastable form of the clean slab; in r²SCAN+rVV10 its class is unchecked against measurements; in RPA+rSE its class is unchecked against measurements", "RPA+rSE": -1.61, "RPA": -1.3, "r²SCAN+rVV10": -1.65, "rev-vdW-DF2": -2.04, "RPBE-D3": -1.68, "HSE06-D3": -1.39, "ωB97M-V": -1.55}, {"member": "H2O", "note": "0.8 per nm²; O bonded to the surface's Hf at 2.27 Å, hydrogen-bonded, with 1 Hf–F bond of the slab opened; counted from a metastable form of the clean slab; in r²SCAN+rVV10 its class is unchecked against measurements; in RPA+rSE its class is unchecked against measurements", "RPA+rSE": -1.11, "RPA": -1.07, "r²SCAN+rVV10": -1.18, "rev-vdW-DF2": -0.97, "RPBE-D3": -0.72, "HSE06-D3": -1.12, "ωB97M-V": -1.15}], "agreement": {"margin": 0.05, "all methods": {"on_each_member's_sign": {"agree": 2, "disagree": 0}, "on_each_pair's_order": {"agree": 1, "disagree": 0}}, "RPA against RPA+rSE": {"on_each_member's_sign": {"agree": 2, "disagree": 0}, "on_each_pair's_order": {"agree": 1, "disagree": 0}, "mean_difference": 0.175, "mean_absolute_difference_as_percent_of_the_mean_size": 12.9, "mean_absolute_difference_in_changes_between_members_as_percent_of_their_mean_size": 54.0}, "r²SCAN+rVV10 against RPA+rSE": {"on_each_member's_sign": {"agree": 2, "disagree": 0}, "on_each_pair's_order": {"agree": 1, "disagree": 0}, "mean_difference": -0.055, "mean_absolute_difference_as_percent_of_the_mean_size": 4.0, "mean_absolute_difference_in_changes_between_members_as_percent_of_their_mean_size": 6.0}, "rev-vdW-DF2 against RPA+rSE": {"on_each_member's_sign": {"agree": 2, "disagree": 0}, "on_each_pair's_order": {"agree": 1, "disagree": 0}, "mean_difference": -0.145, "mean_absolute_difference_as_percent_of_the_mean_size": 21.0, "mean_absolute_difference_in_changes_between_members_as_percent_of_their_mean_size": 114.0}, "RPBE-D3 against RPA+rSE": {"on_each_member's_sign": {"agree": 2, "disagree": 0}, "on_each_pair's_order": {"agree": 1, "disagree": 0}, "mean_difference": 0.16, "mean_absolute_difference_as_percent_of_the_mean_size": 16.9, "mean_absolute_difference_in_changes_between_members_as_percent_of_their_mean_size": 92.0}, "HSE06-D3 against RPA+rSE": {"on_each_member's_sign": {"agree": 2, "disagree": 0}, "on_each_pair's_order": {"agree": 1, "disagree": 0}, "mean_difference": 0.105, "mean_absolute_difference_as_percent_of_the_mean_size": 8.5, "mean_absolute_difference_in_changes_between_members_as_percent_of_their_mean_size": 46.0}, "ωB97M-V against RPA+rSE": {"on_each_member's_sign": {"agree": 2, "disagree": 0}, "on_each_pair's_order": {"agree": 1, "disagree": 0}, "mean_difference": 0.01, "mean_absolute_difference_as_percent_of_the_mean_size": 3.7, "mean_absolute_difference_in_changes_between_members_as_percent_of_their_mean_size": 20.0}}}]}